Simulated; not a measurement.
{"property": "ideal tensile strength", "host": "CoSi2", "host_structure": "fluorite-type", "load": "tension along [2 1 1]", "series": ["Ideal strengths of fluorite-type CoSi2", "The ideal strength of fluorite-type crystals in tension along [2 1 1]"], "definition": "The crystal is stretched along [2 1 1], which is z, with its atoms and the other five stresses relaxed. The x axis is along [0 1 -1]. The ideal strength is the first peak of the true stress against the engineering strain, along a path that keeps the cell's periodicity and the symmetry that the load leaves. It is an upper bound for a crystal with no defects, and real ones usually fail far below it.", "method": "r²SCAN, PBEsol and RPBE each relaxed the crystal and followed its own path, in VASP 6.6.1 (a patched build), in a cell of 3 atoms with 4,096 k-points and Methfessel–Paxton smearing of 0.2 eV. All values are from plane waves to 600 eV and the PAW datasets Co_sv_GW and Si. Stresses were corrected for the basis's Pulay stress. An optimiser of ours relaxed whatever the load's symmetry leaves free, until what was left should change the stress by about 1% or 0.02 GPa, though a point, even the peak, can be some 6% high where the crystal is about to give way. The highest point was then nudged, within that symmetry, and relaxed again more tightly. A fall of under 2% or 0.12 GPa isn't counted as a peak. The peak is the highest calculated point, so its strain can be off by half a step, and its stress can be about 2% low. The runs had no spin, and at the highest stress a start from parallel moments found no lower state. r²SCAN's path was tested near its highest stress, and further back if it was unstable there. The test took the phonons by finite displacements (Phonopy), at the 8 wavevectors of a supercell of 24 atoms with 216 k-points, and long waves in every direction from the elastic constants under that stress. It misses instabilities at other wavevectors, and any that has healed by that strain. Wavevectors are in the conventional cell's reciprocal vectors. There is no spin–orbit coupling, zero-point motion or temperature.", "known_errors": "On the cases calculated so far, the main method missed its check against published measurements, most of them taken from abstracts or at second hand: the limit in tension should be at least the strength of the best whiskers, nanowires and sheets, and was 2.4 times that at the median of 31 axes. But it was over 10% below in 5, mostly fcc metals along [1 1 0], whose measurements are themselves doubtful. Over all, the order was right in 84% of the pairs whose measurements differ by over 30%. In a sample of cases, a finer k-mesh with less smearing moved most peaks by under 1%, but several metals' by up to 7%. Where a curve pauses, the mesh can also decide whether that pause counts as the first peak, and so change the value severalfold. Single points in a second code, our DFT code, on the same structures gave most peak stresses within 2%, and all over 1 GPa within 6%. A metal's first slope is less certain than its peak. ", "peak_stress_GPa": {"r2SCAN": 32.6, "PBEsol": 30.3, "RPBE": 26.4}, "agreement": "The methods span 6.2 GPa, or 21% of their mean size.", "strain_at_the_peak_percent": {"r2SCAN": 25.0, "PBEsol": 25.0, "RPBE": 25.0}, "how_the_path_ends": {"r2SCAN, PBEsol and RPBE": "The stress passes through a smooth peak."}, "earlier_instability": "In r²SCAN the path becomes unstable at about 8.3% strain and 14.2 GPa, which is 44% of its highest stress, by a soft phonon at q = (0.5, 0.5, -0.5). Beyond that the crystal would leave this path. It may fail there, or turn into a less symmetric form that carries more, which wasn't followed.", "peak_stress_over_modulus_under_this_load_r2SCAN": 0.149, "unstrained_crystal": {"space_group": "Fm-3m (225)", "conventional_cell_to_which_the_indices_refer": {"r2SCAN": {"a_ang": 5.313}, "PBEsol": {"a_ang": 5.315}, "RPBE": {"a_ang": 5.386}}, "modulus_under_this_load_from_the_elastic_constants_r2SCAN_GPa": 218, "the_same_from_a_parabola_through_the_path's_first_three_points_r2SCAN_GPa": 213, "structure_r2SCAN": {"cell_ang": [[0.0, 3.067, 2.169], [-1.878, 0.0, 3.253], [1.878, 0.0, 3.253]], "atoms_ang": ["Co 0.000 0.000 0.000", "Si 0.000 0.767 2.169", "Si 0.000 2.300 6.507"]}}, "path_r2SCAN": {"columns": ["strain_percent", "stress_GPa", "energy_meV_per_atom", "volume_change_percent", "strain_along_x_percent", "strain_along_y_percent", "the_Si–Si_bond_that_stretches_most_ang"], "rows": ["0.0 | -0.01 | 0.0 | 0.0 | 0.0 | 0.0 | 2.656", "1.0 | 2.1 | 0.8 | 0.4 | -0.4 | -0.2 | 2.685", "2.5 | 5.19 | 4.9 | 0.9 | -1.1 | -0.4 | 2.733", "5.0 | 9.68 | 19.1 | 1.9 | -2.5 | -0.5 | 2.829", "7.5 | 13.2 | 40.6 | 2.8 | -4.1 | -0.3 | 2.944", "10.0 | 16.0 | 67.4 | 3.5 | -6.0 | 0.1 | 3.066", "11.2 | 17.1 | 82.7 | 3.9 | -6.9 | 0.3 | 3.123", "11.9 | 17.4 | 90.4 | 4.0 | -7.2 | 0.2 | 3.142", "12.5 | 17.6 | 98.2 | 4.2 | -7.5 | 0.1 | 3.159", "13.8 | 19.9 | 115.0 | 4.8 | -8.0 | 0.1 | 3.205", "15.0 | 22.3 | 133.9 | 5.5 | -8.3 | 0.0 | 3.237", "17.5 | 26.3 | 177.1 | 6.8 | -9.0 | -0.1 | 3.31", "20.0 | 29.6 | 226.5 | 8.3 | -9.7 | -0.1 | 3.376", "22.5 | 31.9 | 280.2 | 9.6 | -10.5 | -0.1 | 3.441", "25.0 | 32.6 | 336.2 | 10.6 | -11.6 | 0.1 | 3.489", "26.2 | 32.2 | 363.9 | 11.1 | -12.2 | 0.2 | 3.511", "27.5 | 29.8 | 390.4 | 11.0 | -13.5 | 0.6 | 3.542"]}, "tests_of_stability_r2SCAN": {"columns": ["strain_percent", "lowest_phonon", "stiffness_of_the_softest_long_wave_GPa"], "rows": ["7.5 | 1.44 THz at q = (0.5, 0.5, -0.5) | 28.0", "10.0 | 2.02i THz at q = (0.5, 0.5, -0.5) | 30.8", "11.2 | 2.55i THz at q = (0.5, 0.5, -0.5) | 6.1", "13.8 | 2.91i THz at q = (0.5, 0.5, -0.5) | 34.0", "22.5 | 4.14i THz at q = (0.5, 0.5, -0.5) | 23.0"]}, "path_PBEsol_strain_percent_and_stress_GPa": "0.0 0.01; 1.0 2.05; 2.5 4.98; 5.0 9.29; 7.5 12.6; 10.0 15.1; 12.5 17.0; 15.0 21.4; 17.5 25.1; 20.0 28.0; 22.5 29.8; 25.0 30.3; 26.2 30.1; 27.5 27.4", "path_RPBE_strain_percent_and_stress_GPa": "0.0 0.0; 1.0 1.77; 2.5 4.3; 5.0 7.96; 7.5 10.8; 10.0 12.5; 11.2 13.0; 12.5 14.7; 15.0 18.6; 17.5 21.9; 20.0 24.5; 22.5 26.1; 25.0 26.4; 26.2 26.1; 27.5 24.1", "at_the_highest_stress_r2SCAN": {"space_group": "C2/m (12)", "stresses_xx_yy_zz_yz_xz_xy_GPa_tension_positive": [0.03, 0.02, 32.6, -0.02, 0.0, 0.0], "bonds_in_the_cell_with_their_lengths_unstrained_and_here_ang": ["1 Si–Si: 2.66 to 3.49", "2 Co–Si: 2.30 to 2.63", "1 Si–Si: 2.66 to 2.89", "4 Co–Si: 2.30 to 2.41", "2 Si–Si: 2.66 to 2.74", "2 Co–Si: 2.30 to 2.28", "2 Si–Si: 2.66 to 2.49"], "structure": {"cell_ang": [[0.0, 3.07, 2.549], [-1.661, 0.0, 4.067], [1.661, 0.0, 4.067]], "atoms_ang": ["Co 0.000 0.000 0.000", "Si 0.000 0.792 2.513", "Si 0.000 2.278 8.170"]}}, "run_times": ["r²SCAN relaxation of the crystal, in VASP (3 atoms): 308 s on 16 vCPUs (AMD EPYC).", "r²SCAN relaxations along the path, in VASP, 5 runs (3 atoms): 1,226 to 1,517 s each on 16 vCPUs (AMD EPYC).", "r²SCAN single point at the peak, and a trial of moments, in VASP (3 atoms): 1,283 s on 16 vCPUs (AMD EPYC).", "r²SCAN phonons and stiffness of the unstrained crystal, in VASP (24 atoms): 2,444 s on 32 vCPUs (AMD EPYC).", "r²SCAN phonons and stiffness of the strained crystal, in VASP, 5 runs (24 atoms): 6,116 to 8,400 s each on 32 vCPUs (AMD EPYC, Intel Xeon).", "PBEsol relaxation of the crystal, in VASP (3 atoms): 21 s on 16 vCPUs (AMD EPYC).", "PBEsol relaxations along the path, in VASP, 2 runs (3 atoms): 583 to 1,243 s each on 16 vCPUs (AMD EPYC).", "RPBE relaxation of the crystal, in VASP (3 atoms): 29 s on 16 vCPUs (AMD EPYC).", "RPBE relaxations along the path, in VASP, 3 runs (3 atoms): 111 to 1,237 s each on 16 vCPUs (AMD EPYC, Intel Xeon)."]}